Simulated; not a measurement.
{"property": "ideal shear strength", "host": "CaO", "host_structure": "rock-salt", "load": "shear on (1 1 1) along [1 1 -2]", "series": ["Ideal strengths of rock-salt CaO", "The ideal strength of rock-salt crystals in shear on (1 1 1) along [1 1 -2]"], "definition": "The crystal's (1 1 1) planes, whose normal is z, are sheared evenly towards [1 1 -2], which is x, with its atoms and the other five stresses relaxed. The ideal strength is the first peak of the true stress against the engineering strain, along a path that keeps the cell's periodicity and the symmetry that the load leaves. It is an upper bound for a crystal with no defects, and real ones usually fail far below it.", "method": "r²SCAN, PBEsol and RPBE each relaxed the crystal and followed its own path, in VASP 6.6.1 (a patched build), in a cell of 2 atoms with 512 k-points and Gaussian smearing of 0.07 eV. All values are from plane waves to 600 eV and the PAW datasets Ca_sv_GW and O_GW_new. Stresses were corrected for the basis's Pulay stress. An optimiser of ours relaxed whatever the load's symmetry leaves free, until what was left should change the stress by about 1% or 0.02 GPa, though a point, even the peak, can be some 6% high where the crystal is about to give way. The highest point was then nudged, within that symmetry, and relaxed again more tightly. A fall of under 2% or 0.03 GPa isn't counted as a peak. The peak is the highest calculated point, so its strain can be off by half a step, and its stress can be about 2% low. HSE06 is a single point at r²SCAN's peak, on 216 k-points. Its stress is the slope of its energy along that path, with r²SCAN's change to the finer mesh added, so it only estimates its own peak. The runs had no spin. r²SCAN's path was tested near its highest stress, and further back if it was unstable there. The test took the phonons by finite displacements (Phonopy), at the 16 wavevectors of a supercell of 32 atoms with 16 k-points, and long waves in every direction from the elastic constants under that stress. It misses instabilities at other wavevectors, and any that has healed by that strain. Wavevectors are in the conventional cell's reciprocal vectors. A long wave's stiffness isn't given where a phonon at Γ is imaginary. Gaps are those on the k-mesh. There is no spin–orbit coupling, zero-point motion or temperature.", "known_errors": "On the cases calculated so far, the main method missed its check against published measurements, most of them taken from abstracts or at second hand: a crystal's lowest limit in shear differed from the stress at an indenter's first pop-in by 38% (1.9 GPa) at the median of 22 crystals, and was the higher in 12, and the order was right in 83% of the pairs whose measurements differ by over 30%. In a sample of cases, a finer k-mesh with less smearing moved most peaks by under 1%, but several metals' by up to 7%. Where a curve pauses, the mesh can also decide whether that pause counts as the first peak, and so change the value severalfold. Single points in a second code, our DFT code, on the same structures gave most peak stresses within 2%, and all over 1 GPa within 6%. Where PBEsol's peak was estimated in the same way as HSE06's, as a test, it missed that functional's own by 1% at the median, but by over 10% in a few cases.", "peak_stress_GPa": {"r2SCAN": 22.3, "PBEsol": 21.6, "RPBE": 16.1, "HSE06": 21.2}, "agreement": "The methods span 6.2 GPa, or 31% of their mean size.", "strain_at_the_peak_percent": {"r2SCAN": 42.0, "PBEsol": 42.0, "RPBE": 42.0}, "how_the_path_ends": {"r2SCAN, PBEsol and RPBE": "The stress passes through a smooth peak."}, "earlier_instability": "In r²SCAN the path becomes unstable at about 19.2% strain and 15.2 GPa, which is 68% of its highest stress, by a soft phonon at Γ. Beyond that the crystal would leave this path. It may fail there, or turn into a less symmetric form that carries more, which wasn't followed.", "peak_stress_over_modulus_under_this_load_r2SCAN": 0.267, "unstrained_crystal": {"space_group": "Fm-3m (225)", "conventional_cell_to_which_the_indices_refer": {"r2SCAN": {"a_ang": 4.792}, "PBEsol": {"a_ang": 4.764}, "RPBE": {"a_ang": 4.886}}, "modulus_under_this_load_from_the_elastic_constants_r2SCAN_GPa": 83, "the_same_from_a_parabola_through_the_path's_first_three_points_r2SCAN_GPa": 84, "structure_r2SCAN": {"cell_ang": [[-0.978, 1.694, 2.766], [-0.978, -1.694, 2.766], [1.956, 0.0, 2.766]], "atoms_ang": ["Ca 0.000 0.000 0.000", "O 0.000 0.000 4.150"]}}, "path_r2SCAN": {"columns": ["strain_percent", "stress_GPa", "energy_meV_per_atom", "volume_change_percent", "strain_along_z_percent", "the_Ca–O_bond_that_stretches_most_ang", "gap_eV"], "rows": ["0.0 | 0.0 | 0.0 | 0.0 | 0.0 | 2.396 | 4.2", "1.4 | 1.18 | 0.7 | 0.0 | 0.0 | 2.404 | 4.16", "3.5 | 2.98 | 4.4 | 0.1 | 0.1 | 2.416 | 4.1", "7.0 | 5.99 | 17.9 | 0.5 | 0.5 | 2.44 | 3.99", "10.5 | 8.92 | 40.3 | 1.1 | 1.1 | 2.465 | 3.89", "14.0 | 11.7 | 71.1 | 2.0 | 1.8 | 2.494 | 3.79", "17.5 | 14.1 | 109.7 | 3.1 | 2.8 | 2.525 | 3.69", "21.0 | 16.4 | 155.1 | 4.5 | 3.8 | 2.558 | 3.6", "24.5 | 18.2 | 206.3 | 6.1 | 5.0 | 2.594 | 3.51", "28.0 | 19.7 | 262.2 | 7.9 | 6.2 | 2.632 | 3.43", "31.5 | 20.8 | 321.7 | 10.1 | 7.6 | 2.673 | 3.35", "35.0 | 21.7 | 384.0 | 12.3 | 8.8 | 2.715 | 3.08", "38.5 | 22.2 | 447.9 | 14.8 | 10.2 | 2.76 | 2.82", "42.0 | 22.3 | 512.7 | 17.6 | 11.7 | 2.807 | 2.57", "45.5 | 22.1 | 577.4 | 20.7 | 13.2 | 2.856 | 2.34", "49.0 | 21.8 | 641.7 | 23.9 | 14.6 | 2.906 | 2.12", "52.5 | 21.3 | 704.8 | 27.3 | 16.0 | 2.958 | 1.92"]}, "tests_of_stability_r2SCAN": {"columns": ["strain_percent", "lowest_phonon", "stiffness_of_the_softest_long_wave_GPa"], "rows": ["14.0 | 4.12 THz at q = (0.5, 0.5, 0) | 45.3", "17.5 | 2.63 THz at Γ | 35.1", "21.0 | 2.65i THz at Γ | –", "35.0 | 7.46i THz at Γ | –"]}, "path_PBEsol_strain_percent_and_stress_GPa": "0.0 0.0; 1.4 1.16; 3.5 2.93; 7.0 5.9; 10.5 8.78; 14.0 11.5; 17.5 13.9; 21.0 16.1; 24.5 17.8; 28.0 19.3; 31.5 20.4; 35.0 21.1; 38.5 21.5; 42.0 21.6; 45.5 21.5; 49.0 21.1", "path_RPBE_strain_percent_and_stress_GPa": "0.0 0.0; 1.4 0.91; 3.5 2.29; 7.0 4.61; 10.5 6.85; 14.0 8.93; 17.5 10.8; 21.0 12.4; 24.5 13.7; 28.0 14.7; 31.5 15.4; 35.0 15.9; 38.5 16.1; 42.0 16.1; 45.5 15.9; 49.0 15.5", "at_the_highest_stress_r2SCAN": {"space_group": "C2/m (12)", "stresses_xx_yy_zz_yz_xz_xy_GPa_tension_positive": [-0.02, 0.0, -0.02, 0.0, 22.3, 0.0], "bonds_in_the_cell_with_their_lengths_unstrained_and_here_ang": ["4 Ca–O: 2.40 to 2.81", "2 Ca–O: 2.40 to 2.12"], "structure": {"cell_ang": [[0.143, 1.713, 3.09], [0.143, -1.713, 3.09], [3.2, 0.0, 3.09]], "atoms_ang": ["Ca 0.000 0.000 0.000", "O 1.743 0.000 4.635"]}}, "gaps_there_on_HSE06's_mesh_eV": {"HSE06": 3.54, "r2SCAN": 2.57}, "run_times": ["r²SCAN relaxation of the crystal, in VASP (2 atoms): 82 s on 16 vCPUs (AMD EPYC).", "r²SCAN relaxations along the path, in VASP (2 atoms): 392 s on 16 vCPUs (AMD EPYC).", "HSE06 single point at the peak, in VASP (2 atoms): 262 s on 32 vCPUs (AMD EPYC).", "r²SCAN single point at the peak, in VASP (2 atoms): 16 s on 16 vCPUs (AMD EPYC).", "r²SCAN phonons and stiffness of the unstrained crystal, in VASP (32 atoms): 330 s on 32 vCPUs (AMD EPYC).", "r²SCAN phonons and stiffness of the strained crystal, in VASP, 4 runs (32 atoms): 631 to 866 s each on 32 vCPUs (AMD EPYC).", "PBEsol relaxation of the crystal, in VASP (2 atoms): 10 s on 16 vCPUs (AMD EPYC).", "PBEsol relaxations along the path, in VASP (2 atoms): 168 s on 16 vCPUs (AMD EPYC).", "RPBE relaxation of the crystal, in VASP (2 atoms): 12 s on 16 vCPUs (Intel Xeon).", "RPBE relaxations along the path, in VASP (2 atoms): 155 s on 16 vCPUs (AMD EPYC)."]}